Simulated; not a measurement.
{"material": "amorphous Si₇₁Sc₂₉ oxide", "family": "silicate, aluminate and oxynitride glasses", "design": {"Al": 0, "Mg": 0, "Sr": 0, "La": 0, "Y": 0, "Sc": 29, "Ta": 0, "Ti": 0, "nitrogen": 0}, "nominal_atomic_percent": {"Si": 24.87, "Sc": 10.16, "O": 64.97}, "method": "One small cell of this glass, which a learned potential quenched from the melt. r²SCAN in the DFT code relaxed the atoms without spin, in a cell whose volume the potential had set, and HSE06 was run on the result. A gap lies between a cell's highest filled and lowest empty levels at Γ, so tail and defect states count. The formation energy is from the elements' crystals and O₂ and N₂ molecules, with no correction. The quench is many orders of magnitude faster than any real melt's, and the glass has no hydrogen or pores, so a deposited film may be denser or lighter. This composition may crystallise or unmix when it is really melted.", "check_against_measurements": "None of these values has been checked against measurements.", "atoms_in_the_cell": {"O": 52, "Sc": 8, "Si": 20}, "shows_crystalline_order": false, "formation_energy_ev_per_atom": -3.114, "r2scan_gap_ev": 4.625, "hse06_gap_ev": 6.082, "relaxation": {"converged": true, "steps": 7, "energy_change_ev": -0.115, "largest_force_left_ev_per_angstrom": 0.043}, "structure_from_the_learned_potential": {"cubic_cell_side_angstrom": 10.442, "positions_angstrom": {"O": [[9.598, 6.1, 1.829], [9.332, 4.121, 4.469], [9.77, 4.771, 7.117], [9.654, 9.752, 8.403], [6.128, 0.784, 6.914], [0.893, 1.951, 3.83], [3.623, 7.454, 8.639], [2.493, 0.043, 3.063], [8.458, 8.471, 2.594], [7.024, 1.342, 9.358], [4.542, 8.26, 2.259], [0.465, 4.861, 9.559], [8.578, 9.805, 5.949], [6.377, 10.33, 3.84], [6.367, 5.698, 6.385], [0.558, 8.287, 4.711], [3.26, 6.295, 1.088], [4.459, 4.473, 2.656], [5.989, 9.425, 10.413], [2.739, 0.961, 5.545], [6.911, 5.44, 3.785], [3.648, 2.262, 3.57], [4.27, 4.619, 7.634], [1.938, 8.609, 1.452], [2.529, 6.99, 3.491], [10.06, 7.094, 8.296], [0.467, 0.611, 6.597], [0.913, 5.752, 5.228], [7.311, 7.038, 0.894], [6.913, 0.655, 1.515], [8.602, 1.579, 7.371], [6.556, 3.301, 7.472], [2.778, 7.437, 6.047], [7.621, 8.144, 8.436], [8.594, 1.382, 3.487], [6.893, 7.897, 4.824], [5.029, 3.736, 5.254], [3.446, 3.955, 0.147], [5.753, 6.014, 9.676], [1.969, 0.713, 0.501], [1.782, 4.338, 2.102], [9.43, 8.263, 0.09], [5.029, 8.65, 7.01], [4.715, 1.338, 0.101], [9.737, 2.914, 1.867], [8.791, 6.472, 5.393], [2.554, 9.622, 7.484], [8.34, 5.435, 9.35], [7.238, 4.402, 1.049], [2.428, 1.719, 8.095], [0.046, 0.187, 2.126], [6.315, 2.618, 3.279]], "Sc": [[6.341, 8.86, 2.088], [6.412, 9.645, 5.824], [8.023, 4.1, 2.903], [5.759, 8.034, 8.935], [3.004, 1.983, 9.933], [9.084, 8.425, 4.555], [3.817, 5.531, 9.263], [0.181, 4.536, 1.062]], "Si": [[6.123, 0.628, 0.035], [7.14, 5.599, 0.01], [3.076, 7.62, 2.102], [7.038, 1.142, 3.079], [1.6, 10.196, 1.717], [9.866, 5.173, 5.537], [8.856, 7.461, 1.373], [1.682, 7.15, 4.866], [3.431, 8.301, 7.242], [2.407, 1.33, 4.027], [9.79, 5.496, 8.571], [5.525, 4.305, 6.699], [4.838, 3.313, 3.728], [2.045, 0.646, 6.979], [9.155, 8.308, 8.909], [9.436, 0.223, 7.075], [7.032, 1.779, 7.772], [10.093, 1.626, 2.814], [7.128, 6.317, 5.093], [3.243, 4.708, 1.602]]}}, "structure_relaxed_by_dft": {"cubic_cell_side_angstrom": 10.442, "positions_angstrom": {"O": [[9.475, 5.992, 1.832], [9.286, 4.142, 4.462], [9.753, 4.744, 7.103], [9.651, 9.736, 8.424], [6.186, 0.794, 6.889], [0.904, 1.964, 3.842], [3.624, 7.437, 8.625], [2.475, 0.003, 3.164], [8.428, 8.403, 2.576], [7.05, 1.324, 9.339], [4.541, 8.297, 2.277], [0.439, 4.878, 9.561], [8.569, 9.817, 5.975], [6.377, 10.33, 3.81], [6.394, 5.674, 6.358], [0.539, 8.272, 4.71], [3.28, 6.329, 1.103], [4.457, 4.465, 2.644], [5.973, 9.442, 10.419], [2.769, 1.015, 5.601], [6.926, 5.517, 3.743], [3.637, 2.253, 3.549], [4.282, 4.592, 7.593], [1.95, 8.645, 1.47], [2.529, 7.011, 3.502], [10.036, 7.076, 8.25], [0.482, 0.587, 6.601], [0.913, 5.736, 5.221], [7.252, 7.014, 0.849], [6.936, 0.644, 1.511], [8.655, 1.598, 7.387], [6.585, 3.3, 7.473], [2.766, 7.435, 6.051], [7.613, 8.137, 8.455], [8.598, 1.362, 3.505], [6.903, 7.917, 4.866], [5.067, 3.712, 5.234], [3.448, 3.999, 0.12], [5.73, 5.997, 9.614], [1.992, 0.804, 0.629], [1.798, 4.366, 2.095], [9.429, 8.157, 0.091], [5.019, 8.67, 7.024], [4.753, 1.371, 0.111], [9.735, 2.916, 1.876], [8.811, 6.495, 5.38], [2.556, 9.619, 7.486], [8.322, 5.422, 9.337], [7.162, 4.371, 1.008], [2.418, 1.705, 8.153], [0.054, 0.191, 2.165], [6.321, 2.617, 3.25]], "Sc": [[6.332, 8.877, 2.059], [6.383, 9.66, 5.816], [8.041, 4.214, 2.845], [5.766, 8.024, 8.936], [3.03, 1.988, 9.973], [9.081, 8.454, 4.559], [3.809, 5.507, 9.194], [0.194, 4.518, 1.053]], "Si": [[6.143, 0.645, 0.034], [7.099, 5.562, 10.412], [3.077, 7.642, 2.116], [7.051, 1.15, 3.067], [1.618, 10.222, 1.787], [9.862, 5.169, 5.529], [8.79, 7.384, 1.361], [1.671, 7.139, 4.878], [3.427, 8.294, 7.244], [2.405, 1.336, 4.073], [9.77, 5.485, 8.552], [5.561, 4.29, 6.677], [4.841, 3.299, 3.705], [2.052, 0.653, 7.016], [9.158, 8.28, 8.911], [9.449, 0.219, 7.098], [7.083, 1.783, 7.765], [10.095, 1.641, 2.831], [7.149, 6.337, 5.089], [3.255, 4.735, 1.583]]}}, "run_times": ["a learned potential's quench at 7 K/ps in LAMMPS, 4 melts to a run, 4 runs (397 to 402 atoms): 4,138 to 4,921 s each on 4 vCPUs (AMD EPYC, Intel Xeon).", "a learned potential's quench of 6 small cells in LAMMPS (80 atoms): 175 s on 4 vCPUs (AMD EPYC).", "r²SCAN relaxation, 6 runs (80 atoms): 29 to 78 s each on 16 vCPUs (AMD EPYC, Intel Xeon).", "r²SCAN single point, 6 runs (80 atoms): 6 to 13 s each on 16 vCPUs (AMD EPYC, Intel Xeon).", "HSE06 single point, 6 runs (80 atoms): 18 to 39 s each on 16 vCPUs (AMD EPYC, Intel Xeon)."]}